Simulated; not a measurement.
{"reaction": "Al(CH3CH(CH3)O)(CH3)2 + N2H4 → Al(NH2NH)(CH3)2 + CH3CH(CH3)OH", "what": "Protolysis in the gas: the NH2NH of N2H4 takes the place of CH3CH(CH3)O on Al, and that leaves with its H.", "abbreviations": {"CH3CH(CH3)O": "isopropoxide"}, "about": "One reaction of two uncharged molecules in the gas. The first is a precursor for atomic layer or chemical vapour deposition, a fragment of one or the product of its earlier exchanges, and the other a co-reactant, etchant, by-product or radical that it may meet. Such reactions run where doses overlap, and are only analogues of those on a surface. The reaction was listed by rule, so the same pair may react faster in another way, and its molecules may never have been made. Each is taken as a monomer, though some, such as BH3 and many of Al's, dimerise. Formulas show which atoms are joined, and no multiple bonds.", "method": {"program": "PySCF 2.15.1, in Gaussian basis sets with density fitting. Elements beyond Kr have scalar-relativistic core potentials, and lighter ones no relativity.", "search": "The learned potential OrbMol-v2 searched each molecule's shapes, conformers and spins. It sought the path from random guesses with the bonds half made, and by drawing the free molecules together, and followed each saddle down on both sides. Isomers of one complex are taken to interconvert freely.", "structures": "The lowest few forms of each molecule and the lowest path's saddles were relaxed in ωB97X-D3(BJ), in def2-TZVP with def2-SVP on C and H. So were that path's intermediates, and the reactants' complex and the deepest one where the potential binds them by over 34 kJ/mol, in one whole spin. That functional also gave the harmonic vibrations (by finite differences), the dipoles, the Mayer bond orders and the Hirshfeld charges, whose free atoms are spherical, spin-restricted Hartree–Fock ones.", "energies": "Single points on those structures in def2-TZVPD, with no counterpoise correction. ωB97M-V is the main method, and each molecule has the spin that is lowest in it. Open shells are unrestricted, and so is a singlet saddle, pair's complex or molecule with a partly filled d shell, where ωB97X-D3(BJ) finds that lower. Those states were tested for stability only in that functional, from which the others start. The d⁰ molecules of Cr, Ru and Os were tested too, unless a doubt says otherwise, but are taken as open shells only where all four functionals prefer that by 8 kJ/mol or more, since exact exchange favours it. Other singlet molecules are restricted and untested. r²SCAN has no exact exchange, and usually puts barriers too low. Spin–orbit coupling is left out, but for the levels of free O, OH and halogen atoms, which are from separate first-order PBE0 runs in our DFT code.", "CCSD(T)": "On restricted Hartree–Fock orbitals with a frozen core, in def2-TZVPP, plus MP2's change on going to def2-QZVPP. It isn't extrapolated to a complete basis. Transition metals' outer s and p shells, and the d shells of Ga to Br and In to I, are correlated in these valence bases with no counterpoise correction, which overbinds their saddles and complexes (by up to 26 kJ/mol, or 39%, in a few tests in MP2).", "thermal_terms": "Ideal gases at 1 bar, of rigid rotors with unscaled harmonic vibrations, each in one conformer. The entropy of modes under about 100 cm⁻¹ is damped by Grimme's formula. All the methods share these terms.", "rates": "Transition-state theory from the free reactants over each saddle, with Eckart's tunnelling. That is in series with their meeting, as hard spheres 5 Å across, and with the products' parting, by detailed balance with such a meeting (or for a single product, with its falling apart at kT/h). They're forward rates, in the limit of high pressure, with any complex in a steady state. An error of 10 kJ/mol changes one eightfold at 300 °C. The shared entropies' error can be tenfold too, and isn't in the spread."}, "known_errors": ["Against measurements on small molecules, ωB97M-V missed three of our five marks. Its reaction enthalpies are off by 7 kJ/mol on average (8%) in 27 cases with no transition metal, which passed, and by 20 (24%) in 14 with one, which missed. Its 16 rates of abstraction are off threefold on average, which passed. Its 12 other rates are off twentyfold, and their changes between like cases by 106%, which missed. The worst are its only two of transition metals: Ti(NMe2)4 with NH3 is ten million times too slow, for no known reason, and Fe(CO)4 with H2, which changes spin, 20,000 times too fast. Its 20 activation energies are off by 7 kJ/mol (42%), which missed. In that order CCSD(T), which lacks that Ti case, is off by 6%, 16%, elevenfold, eightfold and 21%. Four more cases have no calculated rate. Nearly all the rates are of silanes and germanes, and none is of Mo, W, Ru, Rh or Ir, nor of an exchange between centres, a silylation, an addition to an oxo or a transfer of O.", "In 47 random cases with a rate, most of them small, a separate search from other random starts gave one over ten times higher in 1 (2%), by 300,000 times, and over ten times lower in 2.", "DFT refines only the potential's lowest saddle for a stage, unless that fails. "], "molecules": {"Al(CH3CH(CH3)O)(CH3)2": {"spin": "singlet", "reacting_bonds": ["Al–O 1.70 Å, order 1.14"], "charges_e": ["Al +0.61"], "dipole_D": 0.99, "symmetry_number": 1}, "N2H4": {"spin": "singlet", "reacting_bonds": ["H–N 1.02 Å, order 0.99"], "dipole_D": 2.04, "symmetry_number": 2}, "Al(NH2NH)(CH3)2": {"spin": "singlet", "reacting_bonds": ["Al–N 1.84 Å, order 0.86; summed over that group's 2 donor atoms, 1.37"], "charges_e": ["Al +0.52"], "dipole_D": 2.79, "symmetry_number": 1}, "CH3CH(CH3)OH": {"spin": "singlet", "reacting_bonds": ["H–O 0.96 Å, order 0.98"], "dipole_D": 1.7, "symmetry_number": 1}}, "reaction_enthalpy_at_298_K_kJ_mol": {"ωB97M-V": 44.6, "PW6B95-D3(BJ)": 43.0, "PBE0-D3(BJ)": 42.7, "r²SCAN-D4": 41.5, "CCSD(T)": 43.4, "range": "3.1 kJ/mol, 7% of their mean size", "signs": "agree"}, "of_which_zero_point_kJ_mol": -1.3, "reaction_entropy_at_298_K_J_mol_K": -4.4, "ωB97M-V_reaction_free_energy_at_1_bar_kJ_mol": {"100 °C": 45.3, "200 °C": 44.2, "300 °C": 42.8, "400 °C": 41.0}, "paths": [{"whole_spin": "singlet", "tries": 80, "path": "The lowest found. A lower one may exist.", "stages": [{"no_barrier": "On the potential the free products can fall together into the reactants' complex with no barrier. ωB97X-D3(BJ) single points at 20 places on that approach, from +9 to -163 kJ/mol over those molecules in their lowest spins, show none over 4 kJ/mol, though one between two of them wouldn't show, and that functional and basis tend to bind more than ωB97M-V does."}], "lowest_complexes_found": [{"what": "the reactants' complex", "enthalpy_over_the_free_reactants_at_298_K_kJ_mol": {"ωB97M-V": -108.2, "PW6B95-D3(BJ)": -105.7, "PBE0-D3(BJ)": -109.6, "r²SCAN-D4": -112.5, "range": "6.8 kJ/mol, 6% of their mean size", "signs": "agree"}, "entropy_at_298_K_J_mol_K": -184.9, "parting": ["Al–O 1.75 Å, order 0.95", "H–N 1.02 Å, order 0.97"], "forming": ["Al–N 2.08 Å, order 0.51; summed over that group's 2 donor atoms, 0.54", "H–O 2.12 Å, order 0.05"], "charge_on_the_first_reactants_atoms_e": -0.27}]}], "rates": {"no_saddle": "The methods enter only by the reaction's free energy, so their agreement says nothing of the rate's error.", "°C": [100, 200, 300, 400], "log10_rate_constant_cm3_per_molecule_and_s": {"ωB97M-V": [-15.8, -14.3, -13.2, -12.5], "PW6B95-D3(BJ)": [-15.6, -14.1, -13.1, -12.4], "PBE0-D3(BJ)": [-15.5, -14.0, -13.1, -12.3], "r²SCAN-D4": [-15.3, -13.9, -12.9, -12.2], "CCSD(T)": [-15.6, -14.1, -13.1, -12.4], "range": [0.5, 0.4, 0.3, 0.3]}, "ωB97M-V_log10_chance_per_collision": [-6.4, -5.0, -4.0, -3.3], "ωB97M-V_limited_at_300_°C_by": "the products' parting, so this is only a ceiling, and the need to line up can make the real rate far lower"}, "run_times": ["search over shapes, conformers and spins, with the learned potential OrbMol-v2, 4 runs (6 to 20 atoms): 16 to 70 s each on 4 vCPUs (AMD EPYC).", "ωB97X-D3(BJ) relaxations and vibrations, and single points in four functionals, in PySCF, 2 runs (14 to 20 atoms): 280 to 726 s each on 8 vCPUs (AMD EPYC).", "ωB97X-D3(BJ) relaxations and vibrations, and single points in four functionals, in PySCF, 2 runs (6 to 12 atoms): 35 to 201 s each on 4 vCPUs (AMD EPYC).", "search for a reaction's path, with the learned potential OrbMol-v2 (26 atoms): 633 s on 16 vCPUs (Intel Xeon).", "ωB97X-D3(BJ) single points along a path, in PySCF (26 atoms): 464 s on 8 vCPUs (Intel Xeon).", "ωB97X-D3(BJ) relaxation of a complex, its vibrations, and single points in four functionals, in PySCF (26 atoms): 2,295 s on 8 vCPUs (AMD EPYC).", "CCSD(T) in a triple-zeta basis, and MP2 in that and a quadruple-zeta one, in PySCF (20 atoms): 2,099 s on 16 vCPUs (Intel Xeon).", "CCSD(T) in a triple-zeta basis, and MP2 in that and a quadruple-zeta one, in PySCF (6 atoms): 22 s on 4 vCPUs (AMD EPYC).", "CCSD(T) in a triple-zeta basis, and MP2 in that and a quadruple-zeta one, in PySCF, 2 runs (12 to 14 atoms): 253 to 410 s each on 8 vCPUs (AMD EPYC, Intel Xeon)."]}